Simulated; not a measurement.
{"formula": "Fr2CdSe2", "space_group": "Ibam", "property": "electric field gradients and quadrupole couplings", "method": {"name": "r²SCAN+rVV10", "program": "dft", "known_error": "In our tests on 74 crystals, 83 quadrupole couplings of various elements lay typically 10% from the measured ones, and within 25% four times in five, though small ones can be far off."}, "notes": ["The gradients are for atoms at rest. Vzz is the tensor's principal value of largest size.", "We haven't compared a gradient at Fr with measurement, so the known error doesn't cover it.", "The values leave out spin–orbit coupling.", "The remaining notes are on the crystal's structure and ground state.", "Nearly all the compounds of Fr from which the hull is built are copies of like elements' compounds, so a missing competing phase is likelier than usual.", "The gap in r²SCAN+rVV10 is typically 20 to 30% too narrow, by our tests."], "values": {"sites": {"Fr": {"Vzz_1e21_V_per_m2": -10.2, "asymmetry": 0.76}, "Cd": {"Vzz_1e21_V_per_m2": -3.04, "asymmetry": 0.35, "Vzz_axis": "along c"}, "Se": {"Vzz_1e21_V_per_m2": -14.2, "asymmetry": 0.02}}}, "structure": {"cell": {"a": 7.643, "b": 14.714, "c": 6.996}, "sites": [["Fr", "8j", 0.1667, 0.3519, 0], ["Cd", "4a", 0, 0, 0.25], ["Se", "8j", 0.1856, 0.0997, 0]], "relaxed_in": "r²SCAN+rVV10", "starting_structure": "a guess, made by putting other elements into another crystal's structure, with its cell estimated from like compounds, by learned potentials and a fit to DFT's volumes"}, "ground_state": {"method": "r²SCAN+rVV10", "program": "dft", "energy_above_hull_meV_per_atom": 0, "magnetic_order": "none"}, "run_times": {"this_property": ["r²SCAN+rVV10 single point with electric field gradients (10 atoms, 96 k-points): 58 s on 4 vCPUs (Intel Xeon)."]}}